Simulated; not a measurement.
{"property": "how strain changes a point defect's energies", "host": "zinc-blende InP", "formula": "InP", "defect": "Cd on a site of In paired with Se on a site of P", "symbol": "Cd_In–Se_P", "method": "Plane-wave PAW DFT, in a supercell of 256 sites with one k-point away from Γ, Gaussian smearing of 0.01 eV and no symmetry, at 0 K and without vibrations, dispersion or spin–orbit coupling. Each charge starts from its own lowest site, structure and spin, which a search of many sites, rebonded shapes and random moves had found in r²SCAN and HSE06, without strain and with an older build. HSE06 relaxed the atoms to 0.005 eV/Å without strain, and to 0.01 at each strain of the series. DD-r²SCAN and r²SCAN each moved the atoms again, without strain. Each method has its own lattice and elastic constants, and its cutoff's middle is 390 eV in HSE06, 450 eV in DD-r²SCAN and 450 eV in r²SCAN. DD-r²SCAN is a dielectric-dependent global hybrid on r²SCAN, whose 10.3% of exact exchange is the inverse of r²SCAN's optical permittivity. Each relaxed cell was searched for lower electronic states. A strained one starts from the unstrained structure and magnetic order, so another form may come lower under strain. Dipoles come from the stress less the perfect supercell's, averaged over the defect's own symmetry.", "known_error": "Against measurements, and as a share of their mean size, HSE06 missed the volumes of 12 dopants in Si, Ge, GaAs and diamond by 20% on average, the pressure shifts of 16 levels in Si, Ge, GaAs and InP by 19%, and the traceless dipoles of 6 defects in Si and diamond by 26%, with every clear sign right. Most of those levels' shifts are largely the band's own. No other host was checked, and so no oxide or nitride.", "definitions": "Strain and stress are positive in tension. The conventional cell's a lies along x and its b in the plane of x and y, and tensors are listed as xx, yy, zz, yz, xz and xy. The elastic dipole is minus the formation energy's slope in the strain, with the atoms' chemical potentials fixed. The relaxation volume is that energy's slope in the pressure, where 1 Å³ is 6.24 meV/GPa. It's the crystal's change of volume at a fixed number of sites. An atom's listed neighbours are only its nearest, and may leave out bonds that are over about a tenth longer. Under biaxial strain the crystal is a film on the named plane with a free face, and under uniaxial stress a bar along the named direction with free sides, both by linear elasticity. Slopes are for the printed orientation under each equivalent plane or direction. The series takes at each sign the one that lowers the energy most, as if the defect could turn.", "notes": [], "host_crystal": {"space_group": "F-43m", "a_b_c_Å": {"HSE06": [5.902, 5.902, 5.902], "DD-r²SCAN": [5.892, 5.892, 5.892], "r²SCAN": [5.907, 5.907, 5.907]}, "volume_per_atom_Å3": {"HSE06": 25.7, "DD-r²SCAN": 25.57, "r²SCAN": 25.76}, "bulk_modulus_GPa": {"HSE06": 69, "DD-r²SCAN": 71, "r²SCAN": 68}, "elastic_constants_in_HSE06_GPa": {"C11": 100, "C12": 54, "C44": 47}, "band_gap_eV": {"HSE06": 1.36, "DD-r²SCAN": 1.53, "r²SCAN": 1.03}, "gap_under_pressure_meV_per_GPa": {"HSE06": 88.5, "DD-r²SCAN": 87.7, "r²SCAN": 85.5}}, "states": [{"charge": 0, "net_spin_μB": 0, "structure_in_HSE06": {"point_group_within_0.04_Å": "3m", "in_words": "One Cd has 3 P at 2.53 Å and 1 Se at 2.78 Å, and lies 0.19 Å from a site of In, which in the perfect crystal has 4 neighbours at a mean 2.56 Å. One Se has 3 In at 2.68 Å and 1 Cd at 2.78 Å, and lies on a site of P, which in the perfect crystal has 4 neighbours at a mean 2.56 Å.", "nearest_atoms_Å": ["Cd 0.80 -0.80 -0.80", "Se -0.80 0.80 0.80", "P -0.81 -2.19 -2.19", "P 2.19 0.81 -2.19", "P 2.19 -2.19 0.81", "In -2.34 2.34 -0.77", "In 0.77 2.34 2.34", "In -2.34 -0.77 2.34"]}, "Bader_charges_and_volumes_in_HSE06": "Cd +0.66 e and 22.0 Å³; Se -0.87 e and 33.9 Å³; the perfect host's In +0.99 e and 21.4 Å³; the perfect host's P -0.99 e and 30.0 Å³", "elastic_dipole_eV": {"HSE06": [2.9, 2.9, 2.9, -0.2, 0.2, 0.2], "DD-r²SCAN": [2.9, 2.9, 2.9, -0.2, 0.2, 0.2], "r²SCAN": [2.7, 2.7, 2.7, -0.2, 0.2, 0.2]}, "relaxation_volume_Å3": {"HSE06": 6.8, "DD-r²SCAN": 6.4, "r²SCAN": 6.4}, "slopes_of_the_formation_energy": {"meV_per_%_of_biaxial_strain": {"(0 0 1), (0 1 0), (1 0 0)": {"HSE06": -27, "DD-r²SCAN": -26, "r²SCAN": -25}}, "meV_per_%_of_strain_under_uniaxial_stress": {"[1 1 0], [0 1 -1], [1 0 1]": {"HSE06": -15, "DD-r²SCAN": -15, "r²SCAN": -14}, "[1 -1 0], [1 0 -1], [0 1 1]": {"HSE06": -12, "DD-r²SCAN": -11, "r²SCAN": -11}}}}], "agreement_of_the_methods": "Each of the defect's volumes and slopes has 3 methods. Of the 4 that aren't close to zero, they agree on every sign, and their range is a median 9% of the largest size.", "series_in_HSE06": {"hydrostatic_pressure": {"volume_change_%": [-1.5, 0.0, 1.5], "pressure_GPa": [1.08, 0.0, -1.0], "band_gap_eV": [1.456, 1.364, 1.272], "charge_0": {"change_in_formation_energy_meV": [44, 0, -44], "mean_distance_from_Cd_to_its_3_nearest_P_Å": [2.519, 2.532, 2.546], "mean_distance_from_Se_to_its_3_nearest_In_Å": [2.671, 2.684, 2.698]}}, "biaxial_strain_on_(0 0 1)_unless_another_is_named": {"strain_%": [-2.0, -1.0, 0.0, 1.0, 2.0], "stress_GPa": [-2.05, -0.99, 0.0, 0.94, 1.82], "volume_change_per_unit_strain": 0.93, "band_gap_eV": [1.398, 1.384, 1.364, 1.24, 1.119], "charge_0": {"change_in_formation_energy_meV": [47, 26, 0, -29, -62], "mean_distance_from_Cd_to_its_3_nearest_P_Å": [2.517, 2.524, 2.532, 2.541, 2.549], "mean_distance_from_Se_to_its_3_nearest_In_Å": [2.668, 2.676, 2.684, 2.693, 2.701]}}, "uniaxial_stress_along_[1 1 0]_unless_another_is_named": {"strain_%": [-1.0, 0.0, 1.0], "stress_GPa": [-0.97, 0.0, 0.94], "volume_change_per_unit_strain": 0.46, "band_gap_eV": [1.339, 1.364, 1.302], "charge_0": {"direction": ["[1 -1 0]", null, "[1 1 0]"], "change_in_formation_energy_meV": [11, 0, -16], "mean_distance_from_Cd_to_its_3_nearest_P_Å": [2.53, 2.532, 2.538], "mean_distance_from_Se_to_its_3_nearest_In_Å": [2.681, 2.684, 2.69]}}}, "run_times": ["HSE06 relaxation and search for lower states of the perfect supercell, in the DFT code (256 atoms): 72 s on one H200.", "HSE06 relaxation and search for lower states, in the DFT code (256 atoms): 82 s on one H100.", "HSE06 relaxations and searches for lower states under strain of the perfect supercell, in the DFT code, 4 runs (256 atoms): 112 to 225 s each on one H200.", "HSE06 relaxations and searches for lower states under strain, in the DFT code (256 atoms): 603 s on one H100.", "DD-r²SCAN relaxation and search for lower states of the perfect supercell, in the DFT code (256 atoms): 83 s on one H200.", "DD-r²SCAN relaxation and search for lower states, in the DFT code (256 atoms): 109 s on one H100.", "r²SCAN relaxation and search for lower states of the perfect supercell, in the DFT code (256 atoms): 167 s on 32 vCPUs (AMD EPYC).", "r²SCAN relaxation and search for lower states, in the DFT code (256 atoms): 370 s on 32 vCPUs (Intel Xeon 6975P-C)."]}